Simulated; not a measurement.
{"material": "amorphous Ge₁₅Si₁₄Sb₉Se₃₇.₈S₂₄.₂", "family": "chalcogenide glasses", "design": {"Ge": 15, "As": 0, "Sb": 9, "Si": 14, "Ga": 0, "chalcogens": {"Se": 61, "S": 39}}, "nominal_atomic_percent": {"Ge": 15, "Si": 14, "Sb": 9, "Se": 37.82, "S": 24.18}, "method": "One small cell of this glass, which a learned potential quenched from the melt. r²SCAN-D3 in the DFT code relaxed the atoms without spin, in a cell whose volume the potential had set, and HSE06 was run on the result. A gap lies between a cell's highest filled and lowest empty levels at Γ. The gap without tail states leaves about four orbitals per hundred atoms out of each band. The formation energy is from the elements' crystals, with no correction. The quench is many orders of magnitude faster than any real melt's, and the glass has no hydrogen or pores, so a deposited film may be denser or lighter. This composition may crystallise or unmix when it is really melted. In tests r²SCAN-D3 lowered the potential's resting cells by 20 to 75 meV/atom, so the potential's structures are approximate.", "check_against_measurements": "None of these values has been checked against measurements.", "atoms_in_the_cell": {"Ge": 12, "S": 20, "Sb": 8, "Se": 31, "Si": 12}, "shows_crystalline_order": false, "formation_energy_ev_per_atom": -0.345, "r2scan_gap_ev": 1.331, "r2scan_gap_without_tail_states_ev": 2.2, "hse06_gap_ev": 1.738, "hse06_gap_without_tail_states_ev": 2.716, "relaxation": {"converged": true, "steps": 39, "energy_change_ev": -4.478, "largest_force_left_ev_per_angstrom": 0.061}, "structure_from_the_learned_potential": {"cubic_cell_side_angstrom": 13.555, "positions_angstrom": {"Ge": [[11.158, 6.331, 0.925], [6.522, 10.302, 11.271], [4.435, 4.368, 2.377], [9.22, 9.025, 4.738], [1.375, 6.828, 8.857], [2.972, 11.366, 3.273], [3.756, 7.705, 3.284], [12.709, 0.152, 10.038], [2.179, 6.56, 0.473], [11.349, 2.769, 12.354], [1.712, 0.334, 1.677], [3.075, 13.544, 5.6]], "S": [[10.603, 9.608, 0.276], [1.39, 7.818, 6.812], [5.048, 12.409, 6.52], [13.012, 8.838, 11.653], [6.405, 2.999, 7.632], [1.331, 4.572, 5.052], [4.235, 10.434, 11.927], [7.952, 2.849, 10.921], [7.268, 6.397, 7.118], [13.211, 2.003, 11.106], [2.742, 10.718, 8.76], [9.732, 4.447, 1.249], [12.309, 5.351, 3.017], [4.407, 2.147, 9.993], [12.881, 11.973, 11.454], [6.185, 0.129, 12.543], [7.617, 3.959, 4.71], [3.795, 13.47, 3.288], [12.765, 6.229, 9.287], [0.529, 13.43, 8.316]], "Sb": [[2.981, 2.794, 12.249], [6.975, 12.136, 4.764], [12.157, 12.438, 7.169], [9.556, 6.829, 7.93], [9.558, 13.498, 1.497], [6.942, 4.842, 12.626], [3.936, 10.097, 6.701], [4.975, 13.146, 10.44]], "Se": [[4.804, 9.863, 3.218], [1.835, 11.214, 5.383], [9.695, 10.218, 10.448], [8.197, 8.16, 2.761], [7.373, 13.248, 9.38], [5.702, 5.393, 10.449], [1.352, 7.662, 2.813], [10.522, 10.706, 3.656], [10.867, 2.358, 4.234], [5.901, 9.049, 9.196], [4.68, 6.685, 1.301], [8.454, 0.446, 5.902], [1.442, 11.418, 1.528], [9.912, 4.254, 7.686], [4.422, 6.482, 5.231], [7.775, 11.588, 1.242], [12.97, 5.436, 12.835], [2.638, 7.625, 10.699], [12.485, 10.044, 8.24], [10.627, 0.021, 8.944], [7.219, 8.489, 12.815], [2.567, 4.893, 8.178], [10.65, 7.402, 5.663], [5.178, 3.213, 0.186], [12.41, 2.07, 0.995], [9.962, 6.713, 11.52], [7.741, 10.087, 6.24], [7.658, 1.539, 2.291], [1.963, 4.214, 1.56], [2.761, 0.351, 12.991], [9.823, 0.296, 12.361]], "Si": [[9.367, 8.828, 12.242], [11.284, 3.509, 2.308], [0.918, 5.43, 3.187], [6.194, 3.319, 9.722], [2.407, 6.02, 6.222], [7.816, 0.714, 11.359], [12.002, 10.308, 10.433], [12.248, 6.91, 11.237], [8.589, 2.074, 4.298], [7.833, 4.377, 6.819], [3.841, 9.483, 10.069], [9.246, 9.992, 1.907]]}}, "structure_relaxed_by_dft": {"cubic_cell_side_angstrom": 13.555, "positions_angstrom": {"Ge": [[11.165, 6.606, 0.741], [5.871, 10.123, 11.088], [4.418, 3.815, 2.547], [9.474, 9.052, 4.675], [1.031, 6.203, 8.796], [3.408, 11.94, 3.695], [4.147, 7.047, 4.43], [12.687, 0.561, 9.876], [3.492, 6.58, 0.534], [11.51, 3.33, 12.237], [3.177, 0.65, 1.149], [3.604, 0.116, 6.434]], "S": [[10.582, 9.972, 0.131], [1.533, 7.062, 6.796], [5.341, 12.019, 7.112], [12.908, 9.106, 11.326], [6.415, 2.817, 7.642], [0.669, 4.106, 4.871], [3.803, 9.614, 11.998], [7.766, 2.841, 11.072], [6.929, 6.315, 6.793], [13.289, 2.396, 10.896], [2.303, 10.208, 8.783], [9.78, 4.717, 1.139], [12.417, 5.607, 2.72], [4.419, 1.891, 9.948], [12.768, 12.271, 11.216], [6.169, 13.471, 12.584], [7.634, 3.891, 4.676], [4.418, 0.332, 4.212], [12.339, 6.409, 9.083], [0.585, 0.199, 8.215]], "Sb": [[3.108, 2.911, 11.821], [6.821, 12.018, 4.827], [12.211, 12.859, 6.971], [9.112, 6.983, 7.755], [9.659, 0.113, 1.454], [5.824, 5.513, 12.783], [3.894, 9.974, 6.836], [5.198, 12.735, 10.448]], "Se": [[4.882, 10.154, 3.7], [2.034, 11.699, 5.672], [9.57, 10.499, 10.275], [8.334, 8.274, 2.695], [7.48, 13.273, 9.401], [5.375, 5.274, 10.159], [1.791, 7.419, 3.51], [10.985, 10.507, 3.527], [10.993, 2.536, 4.084], [5.434, 8.652, 9.091], [5.297, 6.199, 2.279], [8.728, 0.379, 5.622], [2.132, 12.127, 1.74], [9.654, 4.443, 7.868], [4.078, 4.71, 5.456], [7.865, 11.767, 1.745], [12.989, 5.692, 12.614], [2.226, 6.984, 10.678], [12.198, 10.42, 7.926], [10.685, 0.608, 8.615], [7.169, 8.916, 12.762], [1.526, 3.956, 8.242], [10.596, 7.258, 5.634], [5.139, 3.087, 13.517], [12.525, 2.423, 0.786], [9.838, 7.016, 11.554], [8.106, 10.14, 6.246], [7.821, 1.799, 2.108], [2.141, 4.346, 1.438], [2.342, 0.529, 12.479], [9.789, 0.364, 12.403]], "Si": [[9.321, 9.214, 12.113], [11.343, 3.752, 2.159], [0.98, 5.362, 3.163], [6.13, 3.207, 9.731], [2.006, 5.005, 6.273], [7.766, 0.722, 11.427], [11.885, 10.632, 10.166], [12.094, 7.137, 11.064], [8.734, 2.114, 4.191], [7.669, 4.321, 6.783], [3.35, 8.886, 10.057], [9.413, 10.104, 1.917]]}}, "run_times": ["a learned potential's quench at 0.5 K/ps in LAMMPS, 4 melts to a run, 4 runs (399 to 401 atoms): 5,338 to 6,087 s each on 4 vCPUs (AMD EPYC).", "a learned potential's quench of 6 small cells in LAMMPS (80 atoms): 190 s on 4 vCPUs (AMD EPYC).", "r²SCAN-D3 relaxation, 6 runs (78 to 83 atoms): 160 to 401 s each on 16 vCPUs (AMD EPYC, Intel Xeon).", "r²SCAN-D3 single point, 6 runs (78 to 83 atoms): 10 to 13 s each on 16 vCPUs (Intel Xeon).", "HSE06 single point, 6 runs (78 to 83 atoms): 28 to 39 s each on 16 vCPUs (Intel Xeon)."]}